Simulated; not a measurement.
{"material": "amorphous Si₆₄Al₃₆ oxynitride with 35% N", "family": "silicate, aluminate and oxynitride glasses", "design": {"Al": 36, "Mg": 0, "Sr": 0, "La": 0, "Y": 0, "Sc": 0, "Ta": 0, "Ti": 0, "nitrogen": 35}, "nominal_atomic_percent": {"Si": 25.11, "Al": 14.12, "O": 39.5, "N": 21.27}, "method": "One small cell of this glass, which a learned potential quenched from the melt. r²SCAN in the DFT code relaxed the atoms without spin, in a cell whose volume the potential had set, and HSE06 was run on the result. A gap lies between a cell's highest filled and lowest empty levels at Γ, so tail and defect states count. The formation energy is from the elements' crystals and O₂ and N₂ molecules, with no correction. The quench is many orders of magnitude faster than any real melt's, and the glass has no hydrogen or pores, so a deposited film may be denser or lighter. This composition may crystallise, unmix or lose nitrogen when it is really melted.", "check_against_measurements": "None of these values has been checked against measurements.", "atoms_in_the_cell": {"Al": 11, "N": 17, "O": 31, "Si": 20}, "shows_crystalline_order": false, "formation_energy_ev_per_atom": -2.237, "r2scan_gap_ev": 3.509, "hse06_gap_ev": 4.47, "relaxation": {"converged": true, "steps": 5, "energy_change_ev": -0.073, "largest_force_left_ev_per_angstrom": 0.021}, "structure_from_the_learned_potential": {"cubic_cell_side_angstrom": 9.892, "positions_angstrom": {"Al": [[8.948, 7.642, 0.781], [1.496, 2.197, 6.208], [1.67, 9.436, 1.457], [3.366, 2.379, 3.85], [9.75, 6.595, 7.558], [7.897, 3.928, 6.595], [4.132, 4.586, 8.835], [3.485, 9.722, 6.547], [0.264, 9.703, 6.65], [2.015, 6.935, 2.104], [5.72, 9.135, 4.091]], "N": [[5.522, 5.729, 8.539], [0.658, 0.822, 0.599], [8.988, 1.243, 2.941], [1.565, 2.782, 3.309], [1.371, 6.572, 6.543], [5.68, 1.921, 9.752], [6.717, 4.891, 3.198], [4.528, 3.621, 4.705], [9.239, 5.063, 6.576], [4.048, 5.903, 6.353], [1.957, 3.928, 6.021], [5.64, 6.869, 1.313], [9.142, 8.377, 7.425], [7.182, 4.527, 0.442], [1.638, 5.23, 1.565], [1.769, 0.058, 3.235], [9.773, 1.274, 5.348]], "O": [[4.085, 3.49, 7.504], [7.012, 9.809, 8.278], [1.178, 1.276, 7.78], [4.093, 3.945, 0.525], [2.919, 1.475, 5.436], [4.646, 0.654, 7.483], [3.008, 1.6, 9.849], [0.123, 6.119, 9.322], [8.302, 9.257, 1.019], [4.078, 9.104, 4.904], [7.451, 2.93, 4.971], [6.506, 7.535, 6.89], [2.651, 5.689, 8.815], [7.454, 3.055, 7.99], [4.212, 2.016, 2.345], [6.958, 0.364, 4.661], [0.674, 7.922, 1.441], [0.667, 5.277, 4.094], [3.313, 8.222, 7.595], [5.197, 9.3, 2.453], [5.039, 9.145, 9.725], [6.478, 4.961, 5.982], [2.416, 7.387, 3.729], [7.608, 7.246, 9.309], [1.138, 3.476, 9.378], [3.102, 8.197, 1.252], [9.27, 3.971, 2.256], [1.764, 9.188, 5.82], [8.134, 6.454, 1.981], [8.236, 2.065, 0.441], [6.384, 7.506, 4.022]], "Si": [[0.903, 4.275, 2.816], [7.536, 8.335, 7.917], [7.912, 4.712, 1.962], [8.937, 0.84, 1.229], [2.834, 6.737, 7.277], [4.772, 8.403, 1.215], [6.531, 6.575, 2.767], [6.449, 6.061, 9.856], [0.834, 5.174, 5.733], [0.69, 1.338, 3.623], [7.099, 2.912, 9.557], [1.338, 5.075, 9.775], [5.546, 0.481, 8.782], [6.14, 4.044, 4.557], [2.476, 8.862, 4.338], [3.651, 4.173, 6.103], [8.177, 1.383, 4.468], [5.648, 6.142, 6.918], [4.259, 2.36, 0.773], [1.453, 1.837, 9.394]]}}, "structure_relaxed_by_dft": {"cubic_cell_side_angstrom": 9.892, "positions_angstrom": {"Al": [[8.952, 7.636, 0.776], [1.503, 2.222, 6.19], [1.673, 9.427, 1.44], [3.37, 2.404, 3.853], [9.745, 6.581, 7.552], [7.892, 3.938, 6.606], [4.125, 4.574, 8.835], [3.484, 9.726, 6.547], [0.28, 9.698, 6.65], [1.997, 6.924, 2.12], [5.707, 9.141, 4.076]], "N": [[5.546, 5.686, 8.542], [0.648, 0.806, 0.579], [8.989, 1.246, 2.933], [1.569, 2.786, 3.321], [1.362, 6.594, 6.537], [5.67, 1.92, 9.755], [6.726, 4.886, 3.204], [4.522, 3.641, 4.702], [9.245, 5.054, 6.568], [4.039, 5.914, 6.377], [1.957, 3.952, 6.014], [5.644, 6.872, 1.313], [9.148, 8.384, 7.444], [7.187, 4.516, 0.454], [1.64, 5.224, 1.564], [1.766, 0.047, 3.222], [9.786, 1.268, 5.338]], "O": [[4.089, 3.485, 7.503], [7.006, 9.809, 8.283], [1.205, 1.286, 7.765], [4.067, 3.944, 0.528], [2.923, 1.483, 5.437], [4.646, 0.659, 7.486], [3.01, 1.58, 9.87], [0.128, 6.103, 9.322], [8.298, 9.248, 1.031], [4.077, 9.113, 4.909], [7.455, 2.939, 4.976], [6.507, 7.531, 6.915], [2.653, 5.687, 8.81], [7.45, 3.063, 7.997], [4.215, 2.034, 2.354], [6.954, 0.371, 4.644], [0.663, 7.921, 1.461], [0.668, 5.293, 4.078], [3.305, 8.238, 7.621], [5.172, 9.298, 2.446], [5.022, 9.13, 9.712], [6.47, 4.965, 5.988], [2.457, 7.384, 3.726], [7.614, 7.235, 9.313], [1.158, 3.47, 9.366], [3.088, 8.185, 1.238], [9.274, 3.951, 2.264], [1.767, 9.175, 5.812], [8.13, 6.446, 1.982], [8.23, 2.061, 0.438], [6.378, 7.511, 4.013]], "Si": [[0.909, 4.274, 2.82], [7.541, 8.339, 7.928], [7.931, 4.715, 1.972], [8.928, 0.834, 1.216], [2.824, 6.764, 7.266], [4.756, 8.396, 1.21], [6.537, 6.571, 2.767], [6.454, 6.05, 9.861], [0.832, 5.193, 5.726], [0.701, 1.336, 3.606], [7.091, 2.907, 9.558], [1.356, 5.07, 9.769], [5.535, 0.478, 8.787], [6.134, 4.052, 4.566], [2.476, 8.863, 4.328], [3.651, 4.185, 6.114], [8.181, 1.385, 4.455], [5.638, 6.144, 6.932], [4.252, 2.366, 0.781], [1.463, 1.834, 9.391]]}}, "run_times": ["a learned potential's quench at 7 K/ps in LAMMPS, 4 melts to a run, 4 runs (400 to 403 atoms): 3,383 to 5,496 s each on 4 vCPUs (AMD EPYC).", "a learned potential's quench of 6 small cells in LAMMPS (79 atoms): 318 s on 4 vCPUs (AMD EPYC).", "r²SCAN relaxation, 6 runs (79 atoms): 12 to 30 s each on 16 vCPUs (AMD EPYC, Intel Xeon).", "r²SCAN single point, 6 runs (79 atoms): 5 to 12 s each on 16 vCPUs (AMD EPYC, Intel Xeon).", "HSE06 single point, 6 runs (79 atoms): 12 to 18 s each on 16 vCPUs (AMD EPYC, Intel Xeon)."]}